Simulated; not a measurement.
{"material": "P6₃/mmc MoSe₂(0001) on P-1 Ca₂V₂O₇(001)", "family": "junctions of semiconductors and insulators", "design": {"substrate": "Ca2V2O7", "film": "MoSe2", "fit": 1}, "method": "One abrupt interface between two stoichiometric slabs in vacuum, at 0 K, with the film strained to the substrate. Indices are on the axes of each space group's standard setting. Each crystal was relaxed beforehand in r²SCAN+rVV10 in VASP. The learned potential PET-MAD ranked its faces and endings, and with D3 chose the arrangement, and but for magnetic metals and some other magnets set the film's thinning and inner displacements and each slab's far face, which DFT holds as they are. r²SCAN+rVV10 in our DFT code (PAW, 480 eV, dipole correction) relaxed up to 6 Å on each side of the interface, and the same atoms of each slab alone, for up to three pairs of endings. The values are those of the pair with the highest work of separation less the cost of its two cuts, which is the potential's less what the bare slabs gain in DFT. Band edges are those of the unstrained bulk crystals in HSE06, plus any spin–orbit shift from r²SCAN in VASP, lined up by the atoms' potentials in each slab's middle, and followed to the interface along any field there.", "check_against_measurements": {"summary": "The valence offsets were compared with published measurements on 103 pairs, whatever face was measured, and the conduction offsets on 40, many of them derived from measured gaps. They were 0.91 and 0.93 eV off (root mean square). Half of the valence offsets were within 0.38 eV, but 19 missed by over 1 eV, and the worst by 3.9 eV. Sorted afterwards, those with a face that is said to be made neutral by a partly filled plane, or with a warning of a field, did no better than predicting no change, and those with a gap of over 6 eV were about 1.2 eV off. The work and the dipole are unchecked. About a fifth of the library was added after this comparison: most of its magnets, ordered alloys and semimetals, every crystal of over 24 atoms, and those with Pr, Nd or a noble gas.", "properties": {"valence offset": {"bar": "missed, with a mean error in a change of 0.92 eV, against a bar of 0.35 and 1.76 for predicting no change", "least_change_taken_as_resolved": "0.95 eV"}, "conduction offset": {"bar": "missed, with a mean error in a change of 0.70 eV, against a bar of 0.35 and 1.42 for predicting no change", "least_change_taken_as_resolved": "0.95 eV"}}}, "warnings": ["Nothing tests how far the two crystals would react in time, or whether this interface could be grown. Other faces, endings or oxygen contents can give very different values."], "substrate": {"formula": "Ca2V2O7", "space_group": "P-1", "lattice_lengths_A": [6.649, 6.915, 6.995], "face": "(001)", "cells_in_the_ending": 1, "outer_planes_before_relaxing": "O, CaO₂ at 0.5 Å, CaVO at 1.1 Å, VO at 1.8 Å", "on_the_relaxed_bare_face": "each element's outermost atom lies at a depth of 0.0 Å for O, 0.8 Å for Ca and 1.2 Å for V", "hse06_gap_eV": 4.51, "r2scan_rvv10_gap_without_spin_orbit_coupling_eV": 3.19, "spin_orbit_coupling_included": false, "bare_ionisation_energy_eV": 7.8, "bare_electron_affinity_eV": 3.29}, "film": {"formula": "MoSe2", "space_group": "P6_3/mmc", "lattice_lengths_A": [3.31, 3.31, 13.126], "face": "(0001)", "cells_in_the_ending": 1, "outer_planes_before_relaxing": "Se, Mo at 1.7 Å", "on_the_relaxed_bare_face": "each element's outermost atom lies at a depth of 0.0 Å for Se and 1.7 Å for Mo", "note": "The lattice lengths are the unstrained crystal's, and the bare levels the strained film's.", "hse06_gap_eV": 1.4, "r2scan_rvv10_gap_without_spin_orbit_coupling_eV": 1.0, "spin_orbit_coupling_included": true, "bare_ionisation_energy_eV": 5.3, "bare_electron_affinity_eV": 3.9}, "fit": "10 cells of MoSe₂(0001) on 2 of Ca₂V₂O₇(001), with [1-210] along [100], in 91.3 Å² and 252 atoms; the film is strained by +0.4% and −4.2% in the plane and +1.3% along its normal", "values": {"valence_offset_eV": 2.45, "conduction_offset_eV": -0.66, "work_of_separation_J_per_m2": 0.35, "shortest_distance_across_A": 2.89, "interface_dipole_eV": -0.05, "alignment": "straddling (type I), with the lower conduction edge in MoSe₂ and the higher valence edge in MoSe₂"}, "standard_errors": {}, "definitions": {"valence_offset_eV": "The film's valence edge less the substrate's.", "conduction_offset_eV": "The film's conduction edge less the substrate's.", "work_of_separation_J_per_m2": "The energy to part the interface into two relaxed slabs, with the film still strained.", "shortest_distance_across_A": "The shortest distance between an atom of the substrate and one of the film.", "interface_dipole_eV": "How far joining raises the film's levels against the substrate's, from where a common vacuum level puts them."}, "search": ["the learned potential PET-MAD, with D3's dispersion, relaxed 32 placings of 2 pairs of endings, and has a work of separation of 0.45 J/m² for this one", "Ca₂V₂O₇ ends, before relaxing and in one cell of its face, in O, CaO₂ at 0.5 Å, CaVO at 1.1 Å, VO at 1.8 Å", "MoSe₂ ends, before relaxing and in one cell of its face, in Se, Mo at 1.7 Å"], "other_endings": ["in the same DFT with Ca₂V₂O₇ ending in O, O₂ at 1.3 Å, V at 1.8 Å, CaVO at 2.4 Å (the cut goes through a plane of VO₂, and leaves it partly filled, with O), which ranks 0.18 J/m² behind: valence offset +3.65 eV, conduction offset +0.54 eV, dipole −0.31 eV and work of separation 0.23 J/m², with a bare ionisation energy of 9.27 eV for Ca₂V₂O₇ and Se–O nearest across (its joined cell's furthest atom, of O, moved 1.18 Å)"], "bonding": "shortest distance across 2.89 Å (Se–O, the film's atom first); contacts within 1.17 times their covalent radii and 0.7 Å of both atoms' shortest: Se–Ca 2.2 per nm² at 3.21–3.44 Å", "structure": {"cell_A": [[6.649, 0.0, 0.0], [1.676, 13.729, 0.0], [0.0, 0.0, 57.6]], "symbols": "O O Ca O O Ca V V O O O O O O V V Ca O O Ca O O O O Ca O O Ca V V O O O O O O V V Ca O O Ca O O O O Ca O O Ca V V O O O O O O V V Ca O O Ca O O O O Ca O O Ca V V O O O O O O V V Ca O O Ca O O O O Ca O O Ca V V O O O O O O V V Ca O O Ca O O O O Ca O O Ca V V O O O O O O V V Ca O O Ca O O Se Mo Se Se Mo Se Se Mo Se Se Mo Se Se Mo Se Se Mo Se Se Mo Se Se Mo Se Se Mo Se Se Mo Se Se Mo Se Se Mo Se Se Mo Se Se Mo Se Se Mo Se Se Mo Se Se Mo Se Se Mo Se Se Mo Se Se Mo Se Se Mo Se Se Mo Se Se Mo Se Se Mo Se Se Mo Se Se Mo Se Se Mo Se Se Mo Se Se Mo Se Se Mo Se Se Mo Se Se Mo Se Se Mo Se Se Mo Se Se Mo Se Se Mo Se Se Mo Se Se Mo Se Se Mo Se Se Mo Se", "substrate_atoms": 132, "positions_from_the_learned_potential_A": [[3.57, 1.61, 7.02], [5.01, 3.96, 7.63], [4.53, 6.26, 7.85], [0.52, 1.82, 7.54], [6.79, 6.25, 7.79], [0.67, 4.02, 8.2], [4.08, 2.63, 8.21], [6.72, 0.67, 8.6], [2.49, 6.53, 8.83], [2.72, 3.26, 9.05], [5.07, 1.52, 9.23], [4.55, 5.77, 10.12], [6.8, 4.03, 10.4], [0.49, 0.94, 10.46], [2.81, 6.79, 10.65], [5.51, 4.82, 11.19], [2.18, 3.29, 11.35], [2.94, 1.1, 11.37], [2.34, 5.62, 11.73], [5.21, 1.32, 11.72], [4.55, 3.62, 11.96], [6.15, 5.85, 12.35], [0.36, 1.45, 13.32], [1.94, 3.68, 13.72], [1.3, 5.97, 13.91], [4.13, 1.68, 13.91], [3.56, 6.17, 14.32], [4.34, 4.0, 14.32], [0.98, 2.48, 14.52], [3.64, 0.54, 15.01], [6.01, 6.37, 15.16], [6.35, 3.24, 15.33], [1.98, 1.53, 15.59], [1.45, 5.66, 16.36], [3.73, 3.95, 16.62], [4.06, 0.82, 16.8], [6.43, 6.65, 16.95], [2.44, 4.71, 17.44], [5.74, 3.19, 17.63], [6.51, 1.02, 17.63], [5.94, 5.51, 18.05], [2.12, 1.22, 18.05], [1.49, 3.51, 18.23], [3.07, 5.74, 18.63], [3.93, 1.34, 19.6], [5.52, 3.57, 20.0], [4.86, 5.87, 20.21], [1.08, 1.57, 20.23], [7.13, 6.1, 20.6], [1.26, 3.92, 20.58], [4.56, 2.37, 20.77], [0.59, 0.41, 21.3], [2.92, 6.25, 21.5], [3.27, 3.15, 21.57], [5.52, 1.41, 21.85], [4.98, 5.61, 22.68], [0.69, 3.9, 22.86], [0.95, 0.69, 23.14], [3.35, 6.51, 23.34], [6.0, 4.56, 23.69], [2.73, 3.12, 23.76], [3.31, 0.89, 24.17], [2.88, 5.35, 24.39], [5.56, 0.95, 24.11], [5.07, 3.25, 24.34], [6.55, 5.62, 24.86], [4.41, 8.48, 7.02], [5.84, 10.83, 7.63], [5.37, 13.13, 7.85], [1.36, 8.68, 7.54], [7.63, 13.11, 7.79], [1.5, 10.89, 8.2], [4.92, 9.5, 8.21], [7.56, 7.53, 8.6], [3.33, 13.39, 8.83], [3.56, 10.13, 9.05], [5.9, 8.39, 9.23], [5.39, 12.64, 10.12], [7.63, 10.89, 10.4], [1.33, 7.8, 10.46], [3.65, 13.66, 10.65], [6.35, 11.68, 11.19], [3.02, 10.15, 11.35], [3.78, 7.97, 11.37], [3.18, 12.49, 11.73], [6.04, 8.19, 11.72], [5.38, 10.48, 11.96], [6.98, 12.72, 12.35], [1.2, 8.31, 13.32], [2.78, 10.54, 13.72], [2.14, 12.83, 13.91], [4.97, 8.55, 13.91], [4.4, 13.04, 14.32], [5.18, 10.87, 14.32], [1.82, 9.34, 14.52], [4.48, 7.4, 15.01], [6.85, 13.23, 15.16], [7.18, 10.11, 15.33], [2.82, 8.4, 15.59], [2.28, 12.52, 16.36], [4.56, 10.81, 16.62], [4.9, 7.69, 16.8], [7.27, 13.52, 16.95], [3.28, 11.58, 17.44], [6.57, 10.05, 17.63], [7.35, 7.88, 17.63], [6.78, 12.37, 18.05], [2.96, 8.09, 18.05], [2.32, 10.38, 18.23], [3.9, 12.61, 18.63], [4.77, 8.2, 19.6], [6.35, 10.44, 20.01], [5.69, 12.74, 20.21], [1.91, 8.44, 20.23], [7.96, 12.97, 20.59], [2.09, 10.79, 20.59], [5.4, 9.23, 20.78], [1.44, 7.29, 21.3], [3.74, 13.11, 21.5], [4.1, 10.01, 21.57], [6.36, 8.27, 21.85], [5.81, 12.51, 22.67], [1.5, 10.76, 22.87], [1.82, 7.59, 23.14], [4.17, 13.37, 23.34], [6.79, 11.42, 23.68], [3.53, 9.95, 23.76], [4.17, 7.75, 24.17], [3.72, 12.2, 24.38], [6.43, 7.86, 24.13], [5.84, 10.12, 24.3], [7.3, 12.45, 24.88], [3.77, 13.33, 50.58], [2.09, 1.45, 48.91], [3.77, 13.33, 47.24], [2.09, 1.41, 43.94], [3.76, 13.29, 42.26], [2.09, 1.41, 40.58], [3.76, 13.31, 37.29], [2.09, 1.43, 35.62], [3.77, 13.31, 33.94], [2.11, 1.4, 30.67], [3.79, 13.27, 29.01], [2.1, 1.38, 27.32], [3.76, 7.84, 50.58], [3.76, 9.69, 48.91], [3.76, 7.84, 47.24], [3.76, 9.65, 43.94], [3.76, 7.8, 42.26], [3.76, 9.65, 40.58], [3.76, 7.82, 37.29], [3.76, 9.67, 35.62], [3.76, 7.82, 33.94], [3.78, 9.62, 30.65], [3.76, 7.78, 28.96], [3.77, 9.64, 27.29], [2.1, 10.59, 50.58], [2.11, 12.43, 48.91], [2.1, 10.58, 47.24], [2.1, 12.39, 43.94], [2.1, 10.55, 42.26], [2.1, 12.39, 40.58], [2.1, 10.57, 37.29], [2.1, 12.41, 35.62], [2.1, 10.57, 33.94], [2.12, 12.37, 30.67], [2.12, 10.53, 28.99], [2.14, 12.38, 27.34], [7.09, 13.33, 50.58], [5.42, 1.45, 48.91], [7.09, 13.33, 47.24], [5.42, 1.41, 43.94], [7.09, 13.29, 42.26], [5.42, 1.41, 40.58], [7.09, 13.31, 37.29], [5.42, 1.43, 35.62], [7.09, 13.31, 33.94], [5.43, 1.39, 30.66], [7.11, 13.26, 29.0], [5.44, 1.38, 27.32], [2.1, 5.1, 50.58], [2.1, 6.94, 48.91], [2.1, 5.09, 47.24], [2.1, 6.9, 43.94], [2.09, 5.06, 42.26], [2.1, 6.9, 40.58], [2.09, 5.07, 37.29], [2.1, 6.92, 35.62], [2.09, 5.07, 33.94], [2.1, 6.88, 30.64], [2.1, 5.02, 28.96], [2.1, 6.87, 27.28], [7.09, 7.84, 50.58], [7.09, 9.69, 48.91], [7.09, 7.84, 47.24], [7.09, 9.65, 43.94], [7.08, 7.8, 42.26], [7.09, 9.65, 40.58], [7.08, 7.82, 37.29], [7.09, 9.67, 35.62], [7.08, 7.82, 33.94], [7.1, 9.62, 30.64], [7.1, 7.78, 28.97], [7.11, 9.64, 27.3], [5.43, 10.59, 50.58], [5.43, 12.43, 48.91], [5.43, 10.58, 47.24], [5.43, 12.39, 43.94], [5.42, 10.55, 42.26], [5.43, 12.39, 40.58], [5.42, 10.57, 37.29], [5.43, 12.41, 35.62], [5.42, 10.57, 33.94], [5.45, 12.36, 30.67], [5.44, 10.53, 28.97], [5.44, 12.38, 27.32], [0.43, 2.35, 50.58], [7.08, 4.2, 48.91], [0.43, 2.35, 47.24], [7.08, 4.16, 43.94], [0.43, 2.31, 42.26], [7.08, 4.16, 40.58], [0.43, 2.33, 37.29], [7.08, 4.18, 35.62], [0.43, 2.33, 33.94], [7.09, 4.14, 30.64], [0.45, 2.28, 29.0], [7.1, 4.11, 27.31], [5.42, 5.1, 50.58], [5.42, 6.94, 48.91], [5.42, 5.09, 47.24], [5.42, 6.9, 43.94], [5.42, 5.06, 42.26], [5.42, 6.9, 40.58], [5.42, 5.07, 37.29], [5.42, 6.92, 35.62], [5.42, 5.07, 33.94], [5.43, 6.88, 30.63], [5.44, 5.02, 28.96], [5.42, 6.88, 27.3], [3.76, 2.35, 50.58], [3.76, 4.2, 48.91], [3.76, 2.35, 47.24], [3.76, 4.16, 43.94], [3.75, 2.31, 42.26], [3.76, 4.16, 40.58], [3.75, 2.33, 37.29], [3.76, 4.18, 35.62], [3.75, 2.33, 33.94], [3.77, 4.14, 30.64], [3.76, 2.28, 28.98], [3.77, 4.12, 27.3]], "relaxed_positions_A": [[3.57, 1.61, 7.02], [5.01, 3.96, 7.63], [4.53, 6.26, 7.85], [0.52, 1.82, 7.54], [6.79, 6.25, 7.79], [0.67, 4.02, 8.2], [4.08, 2.63, 8.21], [6.72, 0.67, 8.6], [2.49, 6.53, 8.83], [2.72, 3.26, 9.05], [5.07, 1.52, 9.23], [4.55, 5.77, 10.12], [6.8, 4.03, 10.4], [0.49, 0.94, 10.46], [2.81, 6.79, 10.65], [5.51, 4.82, 11.19], [2.18, 3.29, 11.35], [2.94, 1.1, 11.37], [2.34, 5.62, 11.73], [5.21, 1.32, 11.72], [4.55, 3.62, 11.96], [6.15, 5.85, 12.35], [0.36, 1.45, 13.32], [1.94, 3.68, 13.72], [1.3, 5.97, 13.91], [4.13, 1.68, 13.91], [3.56, 6.17, 14.32], [4.34, 4.0, 14.32], [0.98, 2.48, 14.52], [3.64, 0.54, 15.01], [6.01, 6.37, 15.16], [6.35, 3.24, 15.33], [1.98, 1.53, 15.59], [1.45, 5.66, 16.36], [3.73, 3.95, 16.62], [4.06, 0.82, 16.8], [6.43, 6.65, 16.95], [2.44, 4.71, 17.44], [5.74, 3.19, 17.63], [6.51, 1.02, 17.63], [5.94, 5.51, 18.05], [2.12, 1.22, 18.05], [1.49, 3.51, 18.23], [3.07, 5.74, 18.63], [3.93, 1.34, 19.6], [5.53, 3.57, 19.99], [4.87, 5.87, 20.21], [1.08, 1.58, 20.23], [7.13, 6.1, 20.6], [1.26, 3.93, 20.58], [4.56, 2.37, 20.77], [0.59, 0.41, 21.3], [2.92, 6.25, 21.48], [3.28, 3.15, 21.57], [5.52, 1.42, 21.85], [4.98, 5.61, 22.65], [0.7, 3.9, 22.85], [0.95, 0.68, 23.12], [3.37, 6.52, 23.32], [6.0, 4.57, 23.67], [2.74, 3.14, 23.78], [3.33, 0.92, 24.1], [2.9, 5.37, 24.37], [5.58, 0.98, 24.14], [5.08, 3.27, 24.32], [6.56, 5.63, 24.82], [4.41, 8.48, 7.02], [5.84, 10.83, 7.63], [5.37, 13.13, 7.85], [1.36, 8.68, 7.54], [7.63, 13.11, 7.79], [1.5, 10.89, 8.2], [4.92, 9.5, 8.21], [7.56, 7.53, 8.6], [3.33, 13.39, 8.83], [3.56, 10.13, 9.05], [5.9, 8.39, 9.23], [5.39, 12.64, 10.12], [7.63, 10.89, 10.4], [1.33, 7.8, 10.46], [3.65, 13.66, 10.65], [6.35, 11.68, 11.19], [3.02, 10.15, 11.35], [3.78, 7.97, 11.37], [3.18, 12.49, 11.73], [6.04, 8.19, 11.72], [5.38, 10.48, 11.96], [6.98, 12.72, 12.35], [1.2, 8.31, 13.32], [2.78, 10.54, 13.72], [2.14, 12.83, 13.91], [4.97, 8.55, 13.91], [4.4, 13.04, 14.32], [5.18, 10.87, 14.32], [1.82, 9.34, 14.52], [4.48, 7.4, 15.01], [6.85, 13.23, 15.16], [7.18, 10.11, 15.33], [2.82, 8.4, 15.59], [2.28, 12.52, 16.36], [4.56, 10.81, 16.62], [4.9, 7.69, 16.8], [7.27, 13.52, 16.95], [3.28, 11.58, 17.44], [6.57, 10.05, 17.63], [7.35, 7.88, 17.63], [6.78, 12.37, 18.05], [2.96, 8.09, 18.05], [2.32, 10.38, 18.23], [3.9, 12.61, 18.63], [4.77, 8.2, 19.6], [6.36, 10.44, 20.0], [5.7, 12.73, 20.21], [1.91, 8.44, 20.23], [7.96, 12.96, 20.58], [2.09, 10.79, 20.59], [5.4, 9.23, 20.78], [1.43, 7.28, 21.31], [3.75, 13.1, 21.48], [4.11, 10.01, 21.57], [6.36, 8.28, 21.86], [5.82, 12.5, 22.64], [1.52, 10.77, 22.87], [1.81, 7.58, 23.12], [4.19, 13.38, 23.32], [6.8, 11.43, 23.67], [3.55, 9.98, 23.79], [4.19, 7.77, 24.11], [3.74, 12.22, 24.38], [6.44, 7.87, 24.16], [5.86, 10.14, 24.3], [7.32, 12.48, 24.86], [3.79, 13.26, 50.55], [2.12, 1.37, 48.87], [3.79, 13.25, 47.2], [2.11, 1.33, 43.9], [3.79, 13.22, 42.22], [2.11, 1.33, 40.55], [3.79, 13.23, 37.26], [2.11, 1.35, 35.58], [3.79, 13.23, 33.9], [2.13, 1.38, 30.67], [3.81, 13.25, 29.0], [2.12, 1.37, 27.31], [3.78, 7.76, 50.55], [3.79, 9.61, 48.87], [3.78, 7.76, 47.2], [3.78, 9.57, 43.9], [3.78, 7.72, 42.22], [3.78, 9.57, 40.55], [3.78, 7.74, 37.26], [3.78, 9.59, 35.58], [3.78, 7.74, 33.9], [3.8, 9.61, 30.65], [3.78, 7.77, 28.97], [3.79, 9.62, 27.29], [2.13, 10.51, 50.55], [2.13, 12.36, 48.87], [2.12, 10.51, 47.2], [2.13, 12.32, 43.9], [2.12, 10.47, 42.22], [2.12, 12.32, 40.55], [2.12, 10.49, 37.26], [2.12, 12.34, 35.58], [2.12, 10.49, 33.9], [2.14, 12.35, 30.68], [2.14, 10.51, 28.99], [2.16, 12.36, 27.33], [7.11, 13.26, 50.55], [5.44, 1.37, 48.87], [7.11, 13.25, 47.2], [5.44, 1.33, 43.9], [7.11, 13.22, 42.22], [5.44, 1.33, 40.55], [7.11, 13.23, 37.26], [5.44, 1.35, 35.58], [7.11, 13.23, 33.9], [5.44, 1.37, 30.66], [7.13, 13.24, 28.99], [5.46, 1.36, 27.32], [2.12, 5.02, 50.55], [2.12, 6.87, 48.87], [2.12, 5.02, 47.2], [2.12, 6.83, 43.9], [2.12, 4.98, 42.22], [2.12, 6.83, 40.55], [2.12, 5.0, 37.26], [2.12, 6.84, 35.58], [2.12, 5.0, 33.9], [2.13, 6.86, 30.65], [2.13, 5.02, 28.97], [2.12, 6.87, 27.28], [7.11, 7.76, 50.55], [7.11, 9.61, 48.87], [7.11, 7.76, 47.2], [7.11, 9.57, 43.9], [7.11, 7.72, 42.22], [7.11, 9.57, 40.55], [7.1, 7.74, 37.26], [7.11, 9.59, 35.58], [7.11, 7.74, 33.9], [7.12, 9.61, 30.65], [7.12, 7.76, 28.98], [7.13, 9.62, 27.3], [5.45, 10.51, 50.55], [5.45, 12.36, 48.87], [5.45, 10.51, 47.2], [5.45, 12.32, 43.9], [5.45, 10.47, 42.22], [5.45, 12.32, 40.55], [5.45, 10.49, 37.26], [5.45, 12.34, 35.58], [5.45, 10.49, 33.9], [5.47, 12.34, 30.67], [5.46, 10.51, 28.97], [5.46, 12.37, 27.31], [0.46, 2.27, 50.55], [7.11, 4.12, 48.87], [0.45, 2.27, 47.2], [7.1, 4.08, 43.9], [0.45, 2.23, 42.22], [7.1, 4.08, 40.55], [0.45, 2.25, 37.26], [7.1, 4.1, 35.58], [0.45, 2.25, 33.9], [7.11, 4.13, 30.65], [0.47, 2.27, 28.99], [7.12, 4.1, 27.3], [5.44, 5.02, 50.55], [5.45, 6.87, 48.87], [5.44, 5.02, 47.2], [5.44, 6.83, 43.9], [5.44, 4.98, 42.22], [5.44, 6.83, 40.55], [5.44, 5.0, 37.26], [5.44, 6.84, 35.58], [5.44, 5.0, 33.9], [5.45, 6.86, 30.64], [5.45, 5.01, 28.96], [5.44, 6.88, 27.3], [3.78, 2.27, 50.55], [3.78, 4.12, 48.87], [3.78, 2.27, 47.2], [3.78, 4.08, 43.9], [3.78, 2.23, 42.22], [3.78, 4.08, 40.55], [3.77, 2.25, 37.26], [3.78, 4.1, 35.58], [3.78, 2.25, 33.9], [3.79, 4.13, 30.64], [3.78, 2.27, 28.98], [3.78, 4.11, 27.29]], "largest_force_eV_per_A": 0.056}, "run_times": ["structure search with the learned potential PET-MAD and D3 (252 atoms): 455 s on 16 vCPUs (Intel Xeon).", "r²SCAN+rVV10 potentials and edges of a bulk crystal in our DFT code, 2 runs (6 to 22 atoms): 5 to 8 s each on 16 vCPUs (AMD EPYC).", "HSE06 band edges of a bulk crystal in our DFT code (22 atoms): 12 s on 60 vCPUs (AMD EPYC).", "HSE06 band edges of a bulk crystal in our DFT code (6 atoms): 9 s on 16 vCPUs (AMD EPYC).", "r²SCAN+rVV10 relaxation of a slab in our DFT code, 2 runs (252 atoms): 2,025 to 2,169 s each on 60 vCPUs (Intel Xeon).", "r²SCAN+rVV10 single point of a slab in our DFT code, 2 runs (252 atoms): 519 to 532 s each on 60 vCPUs (AMD EPYC, Intel Xeon).", "r²SCAN+rVV10 relaxation of a slab in our DFT code, 3 runs (120 to 132 atoms): 204 to 528 s each on 16 vCPUs (Intel Xeon).", "r²SCAN+rVV10 single point of a slab in our DFT code, 3 runs (120 to 132 atoms): 81 to 87 s each on 16 vCPUs (AMD EPYC, Intel Xeon)."]}